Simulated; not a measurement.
{"formula": "Eu3AlVS7", "space_group": "P6_3", "property": "Bader charges", "method": {"name": "r²SCAN, with Bader's analysis of the density", "program": "our DFT code", "known_error": "In our tests on over 100 crystals, our DFT code's and VASP's mean charges of an element differed by 0.01 e in the median, and by about 0.3 e at most, in perchlorates, where our DFT code's match a calculation with all the electrons."}, "notes": ["Sites are numbered by element in the order of the structure's list, and are given only where an element's atoms differ by 0.05 e or more.", "A Bader charge is not an oxidation state: in a salt it's usually smaller, and in an alloy it also counts how the atoms share the space.", "Our own script averages the atoms' charges, and gives any maximum of the density on a bond between two like atoms of a non-metal or metalloid to those atoms.", "Electrons between the atoms, as in an electride, count as an atom's unless the density has a maximum there.", "The remaining notes are on the crystal's structure and ground state.", "r²SCAN can make the volume of a compound of divalent Eu 5% too small.", "r²SCAN can give a metal moments that are too large, or that the real one lacks, and can choose the wrong order."], "caution": "The crystal's structure or ground state is in some doubt; see the notes after the results.", "values": {"mean_charges_e": {"Eu": 1.74, "Al": 2.36, "V": 1.54, "S": -1.3}, "charges_of_unlike_sites_e": {"S1": -1.42, "S2": -1.16, "S3": -1.4}, "mean_basin_volumes_Å3": {"Eu": 18.6, "Al": 4.9, "V": 9.5, "S": 28.4}}, "structure": {"cell": {"a": 10.054, "c": 6.15}, "sites": [["Eu", "6c", 0.143, 0.3869, 0], ["Al", "2b", "1/3", "2/3", 0.4225], ["V", "2a", 0, 0, 0.3253], ["S", "2b", "1/3", "2/3", 0.7829], ["S", "6c", 0.085, 0.216, 0.5816], ["S", "6c", 0.1001, 0.5856, 0.279]], "relaxed_in": "r²SCAN", "starting_structure": "a guess, made by putting other elements into another crystal's structure, and relaxing or resizing it with learned potentials"}, "ground_state": {"method": "r²SCAN", "program": "our DFT code", "energy_above_hull_meV_per_atom": 3, "magnetic_order": "ferromagnetic"}, "notes_on_the_results": {"notes": ["The remaining notes are on the crystal's structure and ground state.", "The V ions lie on a symmetry axis and, by a rough count from the net moment, may have their d level partly filled. Uniform strains that split it led to no clearly lower state, but no run started from a Jahn–Teller distortion that alternates from ion to ion. So r²SCAN could have missed a gap that needs such a distortion, or an order of the orbitals or charges.", "r²SCAN puts europium's filled 4f states too high, which often closes a gap, and then makes its magnetic order unreliable. In that functional the crystal's electrons nearly fill whole bands, so the real one may well be a semiconductor."]}, "run_times": {"this_property": ["Our DFT code, r²SCAN single point with Bader charges (24 atoms, 288 k-points, spin-polarised): 7.5 min on 16 vCPUs (Intel Xeon)."]}}